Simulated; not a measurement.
{"property": "nucleation of a metal on a surface: a small cluster", "metal": "Au", "atoms": 2, "substrate": "Si(111), with one H on each top Si atom", "series": ["Au clusters on Si(111), with one H on each top Si atom, by the number of atoms", "Clusters of 2 atoms on Si(111), with one H on each top Si atom, by the metal", "Clusters of 2 Au atoms, by the substrate"], "slab": "The slab was cut from the bulk crystal, with 3 bilayers and an H-capped back. The lowest bilayer and its H are held. Its cell has 72 atoms.", "method": "Plane-wave PAW DFT, with a dipole correction, a 2×2 k-mesh and 0.03 eV of Gaussian smearing, from which the energies are extrapolated to none. r²SCAN+rVV10 (cutoff 510 eV) chose the structures. PBEsol (510 eV) and rev-vdW-DF2 (510 eV) relaxed those again wherever they give a value, with no wider search. All are on r²SCAN+rVV10's lattice. HSE06+D3(BJ) (510 eV) gives single points on r²SCAN+rVV10's structures. In the DFT code each final energy had a search for lower electronic states with collinear spins, which doesn't try every magnetic order. There is no spin–orbit, zero-point or thermal term, and no vibrations were calculated. The free atom is in each method's lowest state, which needn't be the real atom's.", "search": "The learned potentials PET-MAD-S v1.6.0 and PET-OMat-S v1.0.0 (with D3) and a third one relaxed 486 random, grown and altered starts, some of them as deep as the lone adatom, and any that split or came within 4.3 Å of its periodic image was dropped. r²SCAN+rVV10 at 450 eV on a 1×1 k-mesh shifted off Γ began to relax 16 of their low structures, and went on with 5, of which 1 had the full settings. A potential also chose some of the relaxations' steps, but every structure here ends on DFT's own forces (at most 0.06 eV/Å, or 0.08 in the other relaxed methods). The lone adatom was relaxed from a structure that another search had found.", "definitions": "On the learned potentials most of this metal's clusters break bonds of this surface, so flat and heaped ones aren't compared. The energies are of the lowest structure that was met by relaxing clusters onto the surface, and include any reaction, so the binding against free atoms is only a lower bound. A positive binding is a gain.", "known_errors": "This method missed our own marks against measurements. In r²SCAN+rVV10, dimers' binding on metals had a median error of 47% (0.09 eV; always guessing the measured median gives 34%), too strong in 6 of 14, with the right sign in 10 of 11 changes over 0.1 eV. Lone atoms' binding, nearly all on metals, had a median error of 26% (0.53 eV; always guessing the measured median gives 15%), too strong in 21 of 26, with the right sign in 48 of 62 changes over 0.1 eV. Whether the flat cluster of six is the lower gave the observed wetting in 50 of 59 pairs, and wrongly said 'wets' in 9 and 'does not wet' in 0, while guessing that metals alone are wetted gets 50. No nitride, silica or passivated face was among these. A search of twice the effort from another seed, on 5 random pairs of this sort, ended over 0.1 eV lower for 3 of 10 structures and as much higher for 1 (by at most 0.6 eV, or 4% of that one's binding against free atoms).", "doubts": ["Some of these results are doubtful; see the notes after them."], "energies_eV": {"binding per atom, against lone adatoms": {"r²SCAN+rVV10": 0.99, "PBEsol": 0.95, "rev-vdW-DF2": 0.96, "HSE06+D3(BJ)": 1.11}, "energy per atom over the bulk metal": {"r²SCAN+rVV10": 1.22, "PBEsol": 1.02, "rev-vdW-DF2": 1.03}, "binding per atom, against free atoms": {"r²SCAN+rVV10": 2.6, "PBEsol": 2.71, "rev-vdW-DF2": 2.34, "HSE06+D3(BJ)": 2.39}}, "agreement_on_the_sign": {"binding per atom, against lone adatoms": "all 4 methods agree"}, "structures_in_r²SCAN+rVV10": {"surface_cell_ang": [[11.53, 0.0], [-5.77, 9.99]], "lowest": {"shape": "a line", "distances_between_neighbours_ang": [2.66], "each_atom's_nearest_in_the_slab_ang": ["H 1.89, Si 2.29", "H 1.63, H 1.73, Si 2.45"], "heights_over_the_clean_slab's_highest_atom_but_H_ang": [2.25, 2.33], "slab_bonds_parted": {"H–Si": 2}, "largest_move_of_a_slab_atom_but_H_ang": 0.09, "bader_charge_e": -0.58, "atoms'_Hirshfeld_moments_muB": [0.0, 0.0], "moment_of_the_cell_muB": 0.0, "highest_filled_and_lowest_empty_level_on_the_mesh_from_the_vacuum_eV": [-4.93, -3.66], "binding_within_the_cluster_lifted_off_and_frozen_eV": 2.29, "binding_of_that_frozen_cluster_to_the_slab_eV": 2.91, "distance_to_its_periodic_image_ang": 8.9, "atoms_from_its_middle_ang": ["Au 1.33 0.00 -0.04", "Au -1.33 0.00 0.04"], "nearest_slab_atoms_ang": ["H -2.76 -0.03 -0.75", "H -0.07 0.04 1.23", "Si 2.05 0.00 -2.22", "Si -1.87 0.01 -2.35"]}}, "states_in_HSE06+D3(BJ)": {"lowest": {"moment_of_the_cell_muB": 0.0, "highest_filled_and_lowest_empty_level_on_the_mesh_from_the_vacuum_eV": [-5.12, -3.42]}, "clean slab": {"band_edges_from_the_vacuum_on_a_3x3_mesh_through_Gamma_eV": [-5.15, -3.44]}}, "lone_adatom": {"binding_against_the_free_atom_eV": {"r²SCAN+rVV10": 1.61, "PBEsol": 1.76, "rev-vdW-DF2": 1.37, "HSE06+D3(BJ)": 1.28}, "in_r²SCAN+rVV10": {"each_atom's_nearest_in_the_slab_ang": ["H 1.61, Si 2.35"], "heights_over_the_clean_slab's_highest_atom_but_H_ang": [1.87], "slab_bonds_parted": {"H–Si": 1}, "largest_move_of_a_slab_atom_but_H_ang": 0.14, "atoms'_Hirshfeld_moments_muB": [0.2], "moment_of_the_cell_muB": 1.0, "highest_filled_and_lowest_empty_level_on_the_mesh_from_the_vacuum_eV": [-5.19, -4.62]}}, "free_atom's_unpaired_electrons": {"r²SCAN+rVV10": 1.0, "PBEsol": 1.0, "rev-vdW-DF2": 1.0, "HSE06+D3(BJ)": 1.0}, "bulk_metal_cohesive_energy_eV": {"r²SCAN+rVV10": 3.82, "PBEsol": 3.73, "rev-vdW-DF2": 3.37}, "clean_slab_in_r²SCAN+rVV10": {"band_edges_from_the_vacuum_on_a_3x3_mesh_through_Gamma_eV": [-4.92, -3.63]}, "notes_on_the_results": {"doubts": ["On the learned potentials, bonds of the slab parted under 72% of the clusters of four that were let down on it. Such structures are many, so a lower one may well have been missed, for the lone adatom too."]}, "run_times": ["relaxations with a learned potential, and not DFT, 3 runs (73 to 74 atoms): 4 to 9 s each on one shared H100.", "search for a cluster's structures on the learned potential PET-MAD-S v1.6.0, 2 runs (73 to 74 atoms): 162 to 294 s each on 8 vCPUs (AMD EPYC, Intel Xeon).", "search for a cluster's structures on the learned potential PET-OMat-S v1.0.0, 2 runs (73 to 74 atoms): 134 to 223 s each on 8 vCPUs (AMD EPYC, Intel Xeon).", "r²SCAN+rVV10 points of a first look at a cluster, in the DFT code, 7 runs (73 to 74 atoms): 42 to 111 s each on 8 vCPUs (AMD EPYC, Intel Xeon).", "r²SCAN+rVV10 points of a first look at a cluster (first steps chosen on PET-MAD-S v1.6.0, corrected to them), in the DFT code, 4 runs (73 to 74 atoms): 58 to 177 s each on 8 vCPUs (AMD EPYC, Intel Xeon).", "r²SCAN+rVV10 points of a first look at a cluster (first steps chosen on PET-OMat-S v1.0.0, corrected to them), in the DFT code, 4 runs (73 to 74 atoms): 64 to 138 s each on 8 vCPUs (AMD EPYC, Intel Xeon).", "r²SCAN+rVV10 points that relax a cluster (first steps chosen on PET-OMat-S v1.0.0, corrected to them), in the DFT code, 2 runs (73 to 74 atoms): 66 to 78 s each on 8 vCPUs (Intel Xeon).", "r²SCAN+rVV10 points that relax a cluster, with the search for lower states (first steps chosen on PET-OMat-S v1.0.0, corrected to them), in the DFT code, 2 runs (73 to 74 atoms): 135 to 319 s each on 16 vCPUs (AMD EPYC, Intel Xeon).", "search for a cluster's structures at the lone adatom's depth, on the learned potential PET-MAD-S v1.6.0, 2 runs (74 atoms): 90 to 94 s each on 16 vCPUs (AMD EPYC, Intel Xeon).", "search for a cluster's structures at the lone adatom's depth, on the learned potential PET-OMat-S v1.0.0, 2 runs (74 atoms): 86 to 95 s each on 16 vCPUs (AMD EPYC, Intel Xeon).", "r²SCAN+rVV10 points of a first look at a cluster (first steps chosen on PET-MAD-S v1.6.0, corrected to them), in the DFT code, 3 runs (74 atoms): 18 to 23 s each on one H100.", "r²SCAN+rVV10 points of a first look at a cluster (first steps chosen on PET-OMat-S v1.0.0, corrected to them), in the DFT code, 4 runs (74 atoms): 18 to 30 s each on one H100.", "r²SCAN+rVV10 points that relax a cluster (first steps chosen on PET-OMat-S v1.0.0, corrected to them), in the DFT code, 2 runs (74 atoms): 13 to 26 s each on one H100.", "PBEsol points that relax a cluster, with the search for lower states (first steps chosen on PET-OMat-S v1.0.0, corrected to them), in the DFT code (74 atoms): 87 s on 16 vCPUs (AMD EPYC).", "rev-vdW-DF2 points that relax a cluster, with the search for lower states (first steps chosen on PET-OMat-S v1.0.0, corrected to them), in the DFT code (74 atoms): 119 s on 16 vCPUs (AMD EPYC 9755).", "HSE06+D3(BJ) single point of a cluster on its slab, with the search for lower states, in the DFT code, 2 runs (73 to 74 atoms): 423 to 877 s each on 32 vCPUs (AMD EPYC, Intel Xeon).", "r²SCAN+rVV10 single points of a cluster lifted off its slab, with the search for lower states, in the DFT code (2 atoms): 55 s on 8 vCPUs (AMD EPYC 9755).", "r²SCAN+rVV10 relaxation of a clean slab (72 atoms): 62 s on 16 vCPUs (AMD EPYC).", "test of whether clusters break a slab's bonds, on the learned potential PET-MAD-S v1.6.0 (76 atoms): 192 s on 4 vCPUs (AMD EPYC).", "test of whether clusters break a slab's bonds, on the learned potential PET-OMat-S v1.0.0 (76 atoms): 180 s on 4 vCPUs (AMD EPYC).", "drawing of a cluster's random starts, 5 runs (73 to 75 atoms): 1 to 3 s each on 4 vCPUs (AMD EPYC, Intel Xeon).", "r²SCAN+rVV10 points that relax a cluster (first steps chosen on PET-MAD-S v1.6.0, corrected to them), in the DFT code (73 atoms): 79 s on 8 vCPUs (AMD EPYC).", "r²SCAN+rVV10 points that relax a cluster, in the DFT code, 2 runs (73 atoms): 42 to 51 s each on 8 vCPUs (AMD EPYC).", "r²SCAN+rVV10 points that relax a cluster, with the search for lower states (first steps chosen on PET-MAD-S v1.6.0, corrected to them), in the DFT code (73 atoms): 745 s on 16 vCPUs (Intel Xeon).", "PBEsol relaxation of a clean slab, 2 runs (72 atoms): 11 to 63 s each on 16 vCPUs (AMD EPYC).", "PBEsol points that relax a cluster, with the search for lower states (first steps chosen on PET-MAD-S v1.6.0, corrected to them), in the DFT code (73 atoms): 293 s on 16 vCPUs (Intel Xeon).", "rev-vdW-DF2 relaxation of a clean slab, 2 runs (72 atoms): 18 to 55 s each on 16 vCPUs (AMD EPYC).", "rev-vdW-DF2 points that relax a cluster, with the search for lower states (first steps chosen on PET-MAD-S v1.6.0, corrected to them), in the DFT code (73 atoms): 158 s on 16 vCPUs (AMD EPYC).", "r²SCAN+rVV10 points that relax a cluster, with the search for lower states, in the DFT code (73 atoms): 25 s on one H100.", "PBEsol points that relax a cluster, with the search for lower states, in the DFT code (73 atoms): 18 s on one H100.", "rev-vdW-DF2 points that relax a cluster, with the search for lower states, in the DFT code (73 atoms): 18 s on one H100.", "HSE06+D3(BJ) single point of a cluster on its slab, with the search for lower states, in the DFT code (73 atoms): 32 s on one H100.", "r²SCAN+rVV10 single point of a clean slab, with the search for lower states, in the DFT code (72 atoms): 60 s on 16 vCPUs (AMD EPYC).", "r²SCAN+rVV10 states of a free atom in the DFT code (1 atoms): 33 s on 8 vCPUs (AMD EPYC).", "r²SCAN+rVV10 relaxation of a bulk metal in the DFT code (1 atoms): 11 s on 8 vCPUs (AMD EPYC).", "r²SCAN+rVV10 single point of a clean slab, for its band edges, in the DFT code (72 atoms): 10 s on one H200.", "PBEsol single point of a clean slab, with the search for lower states, in the DFT code (72 atoms): 51 s on 16 vCPUs (AMD EPYC).", "PBEsol states of a free atom in the DFT code (1 atoms): 11 s on 8 vCPUs (AMD EPYC).", "PBEsol relaxation of a bulk metal in the DFT code (1 atoms): 8 s on 8 vCPUs (AMD EPYC).", "rev-vdW-DF2 single point of a clean slab, with the search for lower states, in the DFT code (72 atoms): 53 s on 16 vCPUs (AMD EPYC).", "rev-vdW-DF2 states of a free atom in the DFT code (1 atoms): 26 s on 8 vCPUs (AMD EPYC).", "rev-vdW-DF2 relaxation of a bulk metal in the DFT code (1 atoms): 9 s on 8 vCPUs (AMD EPYC).", "HSE06+D3(BJ) single point of a clean slab, with the search for lower states, in the DFT code (72 atoms): 27 s on one H200.", "HSE06+D3(BJ) states of a free atom in the DFT code (1 atoms): 36 s on 8 vCPUs (AMD EPYC).", "HSE06+D3(BJ) single point of a clean slab, for its band edges, in the DFT code (72 atoms): 11 s on one H100."]}